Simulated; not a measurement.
{"solid": "CoP", "about": "A crystal that was tested as a rival to conductors in their atomic layer deposition. It may be unstable, or no solid at these temperatures. It was relaxed from a database's structure, with no shaking. No other forms were searched, so this needn't be the lowest or the usual one.", "method": "Plane-wave PAW DFT, with no Hubbard U or spin–orbit coupling. rev-vdW-DF2 made the structures, and the other functionals are single points on those. Each energy had a search for lower electronic states, and is extrapolated to no smearing. optB88-vdW is close kin to rev-vdW-DF2, so their agreement shows little, and RPBE has no dispersion, which leaves layered and molecular crystals strained or unbound. Every functional's thermal terms come from rev-vdW-DF2's harmonic phonons (by phonopy), at a fixed volume, with no electronic, magnetic or configurational entropy. Melting, sublimation and other changes of phase are ignored.", "lab_check": "This sort of solid hasn't been checked against measurements here.", "formation_in_eV_an_atom": {"from": "solid Co and black phosphorus", "static_energy": {"rev-vdW-DF2": -0.608, "r²SCAN+rVV10": -0.54, "optB88-vdW": -0.546, "RPBE": -0.545}, "agreement_on_that": "The methods agree on the sign, and range over 0.07 eV an atom, or 12% of their mean.", "enthalpy_at_298_K": {"rev-vdW-DF2": -0.607, "r²SCAN+rVV10": -0.539, "optB88-vdW": -0.545, "RPBE": -0.543}, "free_energy_at_200_°C": {"rev-vdW-DF2": -0.592, "r²SCAN+rVV10": -0.524, "optB88-vdW": -0.53, "RPBE": -0.528}, "free_energy_at_300_°C": {"rev-vdW-DF2": -0.588, "r²SCAN+rVV10": -0.52, "optB88-vdW": -0.526, "RPBE": -0.525}, "free_energy_at_400_°C": {"rev-vdW-DF2": -0.585, "r²SCAN+rVV10": -0.517, "optB88-vdW": -0.523, "RPBE": -0.521}}, "in_rev-vdW-DF2": {"space_group": "Pnma (62)", "volume_in_Å³_an_atom": 11.42, "shortest_distances_in_Å": {"Co–Co": 2.598, "Co–P": 2.192, "P–P": 2.706}, "structure": {"cell": {"a_Å": 5.059, "b_Å": 3.266, "c_Å": 5.527, "alpha": 90.0, "beta": 90.0, "gamma": 90.0}, "fractional_positions": "Co 0.5000 0.2500 0.1966; Co 0.5000 0.7500 0.8034; Co 0.0000 0.2500 0.3034; Co 0.0000 0.7500 0.6966; P 0.6929 0.2500 0.5832; P 0.3071 0.7500 0.4168; P 0.1929 0.2500 0.9168; P 0.8071 0.7500 0.0832"}, "phonons": {"atoms_in_the_supercell": 48, "highest_in_cm⁻¹_with_no_LO–TO_splitting": 432, "zero_point_energy_in_eV_an_atom": 0.05, "entropy_at_298_K_in_J/K_a_mole_of_formula_units": 44.4}}, "moments_in_μB": {"r²SCAN+rVV10": {"largest_on_an_atom": 0.29, "net_a_formula_unit": 0.28}}, "doubts": ["Only collinear magnetic orders that fit this cell were searched."], "run_times": ["rev-vdW-DF2 relaxation of a crystal (8 atoms): 11 s on 16 vCPUs (AMD EPYC).", "rev-vdW-DF2 single point, with a search for lower electronic states (8 atoms): 16 s on 16 vCPUs (AMD EPYC).", "r²SCAN+rVV10 single point, with a search for lower electronic states (8 atoms): 36 s on 16 vCPUs (AMD EPYC).", "optB88-vdW single point, with a search for lower electronic states (8 atoms): 15 s on 16 vCPUs (AMD EPYC).", "RPBE single point, with a search for lower electronic states (8 atoms): 13 s on 16 vCPUs (AMD EPYC).", "rev-vdW-DF2 forces for phonopy's finite displacements, in the DFT code (48 atoms): 101 s on 16 vCPUs (AMD EPYC)."]}